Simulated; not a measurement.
{"material": "Fd-3m LiGa(100) on Ia-3 In₂O₃(100)", "family": "metals on semiconductors and insulators", "design": {"substrate": "In2O3", "film": "LiGa", "fit": 1}, "method": "Our DFT code. r²SCAN+rVV10 with PAW at 480 eV and a dipole correction, on two stoichiometric slabs that meet at one interface, in vacuum. A metal's slab is about 12 Å thick, and another's about 18 to 22 Å, or less in the densest crystals. The learned potential PET-MAD, with D3, thins the strained film, relaxes each slab's far face, and searches the placings of a few stored endings. It moves a magnetic metal, and some other magnets, only as a whole, and those thin as a usual metal does. For up to three pairs of endings, DFT then relaxes up to 6 Å on each side of the interface, with the rest of the film rigid, and the same atoms of each slab alone. The values are those of the pair with the highest work of separation less the cost of its two cuts, which is the potential's less what the bare slabs gain in DFT. Band edges are the unstrained bulk crystals' in HSE06, plus spin–orbit shifts from r²SCAN in VASP where an element is as heavy as Cu (in a magnet, only with Se, Br, Te or I). They are lined up by the atoms' potentials in each slab's middle, and followed to the interface along any field there. Where a metal's carriers enter r²SCAN's own bands, they are read just behind the relaxed atoms. The crystals were relaxed once beforehand in VASP's r²SCAN+rVV10, and PET-MAD ranked their faces.", "check_against_measurements": {"summary": "The barriers were compared with published measurements on 249 pairs, whatever face was measured and with a pair's two barriers related by its measured gap, and were 0.45 eV off for electrons and 0.53 for holes (root mean square), with the largest misses on wide gaps. Their differences between two substrates under one metal beat predicting none, though for electrons only narrowly without the gaps of over 5 eV, but those between two metals on one substrate didn't: they were 0.44 eV off against 0.38, though 70% of those measured at 0.2 eV or more had the right sign. The works were compared with those of 62 pairs, mostly from liquid drops on ceramics or glass and then raised by 28% (the median by which the solid metals' calculated surface energies exceed their liquids' measured surface tensions), and were 0.76 J/m² too high on average, most of all on nitrides, SiC and diamond, and their differences were worse than predicting none (1.04 against 0.54 J/m²). The dipole is unchecked. Where two metals' barriers were calculated to differ by 0.65 eV or more, the measured difference was typically a third of that, so a ranking of metals is the calculation's, and may not hold in real contacts. The 25 electron barriers that were calculated at 0.6 eV or less, with 1.5 eV or more for holes, were 0.5 eV too low on average. About a fifth of the library was added after this comparison: most of its magnets, ordered alloys and semimetals, every crystal of over 24 atoms, and those with Pr, Nd or a noble gas. Eleven electron barriers with those metals, seven of them Cr's, were then 0.77 eV off, or 0.43 without Cr on BN, which was 2.2 eV too low. Three more were stopped unfinished.", "properties": {"electron barrier": {"bar": "missed, with an error in a change of substrate of 0.63 eV, against a bar of 0.40 and 1.31 for predicting no change", "least_change_taken_as_resolved": "0.65 eV"}, "hole barrier": {"bar": "missed, with an error in a change of substrate of 0.80 eV, against a bar of 0.40 and 1.71 for predicting no change", "least_change_taken_as_resolved": "0.8 eV"}}, "failed": {"a barrier's change between two metals on one substrate": "an error of 0.44 eV, against a bar of 0.40 and 0.38 for predicting no change", "work of separation": "an error in a change of 1.04 J/m², against a bar of 0.45 and 0.54 for predicting no change"}}, "known_limit": "Against measurements of liquid metals on crystals with a gap, this method's works of separation did worse than predicting no change. They are those of ideal, clean faces, and can be many times the measured ones, above all on diamond, SiC and nitrides.", "no_result": "In the learned potential PET-MAD the two crystals' atoms mix at once, so the search found no abrupt interface.", "run_times": ["r²SCAN+rVV10 potentials and edges of a bulk crystal in our DFT code (40 atoms): 42 s on 16 vCPUs (Intel Xeon).", "HSE06 band edges of a bulk crystal in our DFT code (40 atoms): 15 s on 60 vCPUs (AMD EPYC)."]}